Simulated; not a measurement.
{"series": "Thermal ALD from Ni(CH2CHCH2)Cp and SiH3Cl", "what_changes": "the film or its face", "about": "These values are gathered from the members' own records, and the series may have further members that aren't given here. A pair of members is compared in the methods that have both. The methods disagree on it if two put it in opposite orders, each by more than any stated margin, and it's otherwise too close to tell if one is within that margin. Signs are counted likewise. A percentage is null where the mean size is within the margin. Agreement between methods doesn't show that they're right.", "quantities": [{"quantity": "the lowest temperature at which the film grows, limited or not, in K", "methods_and_checks": ["Our own mean-field simulations of thermal ALD on one face of the film, every 25 °C from 50 to 650 °C, with rate constants from plane-wave DFT: rev-vdW-DF2's structures and vibrations, and each functional's single points. Doses are 10 Pa of the precursor for 2 s and 100 Pa of each co-reactant for 10 s. optB88-vdW is close kin to rev-vdW-DF2, and RPBE has no dispersion, which can give a molecule a false barrier to landing. The model has only the film's own surface and buries free carbon only where a quantity says so, so it can miss the decomposition that ends a real window. It assumes that by-products never return, so that an uphill cycle can run, that a dose of Si or B limits itself, and that just one layer of a compound film can react in a cycle, and mixes freely. It also assumes that H and a co-reactant's own species don't crowd the precursor's, though in DFT's layers they do. Many windows rest on that, so a note gives rev-vdW-DF2's value with shared crowding where it differs. Each cycle has its own list of steps, whose choice can change a carbon-bearing precursor's growth hundreds of times, and decide whether there is any. A full layer can jam, since a step's products need their whole size in it, which can give a false lack of growth. Growth can be very sensitive to those sizes: making one residue 7% smaller cut one cycle's a hundredfold, and giving fragments that differ only in H their own sizes, in place of one, moved some onsets by over 200 K, in several functionals alike. Growth counts as the film's where it's near its composition, the precursor doesn't go on depositing with its residues, and no one foreign solid stays favoured, with over one atom a nm² of its foreign elements on the face, through all the doses (in unlimited growth, the precursor's) of the last cycle, or of most of the last ones where they swing. One usually is after some dose, so a real film may be impure. Growth doesn't count as self-limited where a longer dose of the precursor, or of a co-reactant with Al or Zn, was found to raise the deposit steeply, to several layers. All four functionals put every checked deposition from a halide, a carbonyl or RuO4 too far uphill, by about half of its enthalpy's mean size, so a lack of growth, or etching, may be false even where they agree. This model missed our pass mark against published processes (70% of each outcome right, and temperatures within 50 K, better than guessing their median and 75% in order). So did an earlier version, whose cases guided its changes. It ran at its own doses, on flat faces, and is fitted to no case, but wasn't built blind to any. Growth counted, self-limited or not, at any temperature that the paper tried, unless one foreign solid stayed favoured. The figures are rev-vdW-DF2's. Its new cases are too few for a pass. Of 6 processes that grew the metal, it grew it in 3, but all of those are just old cases with one more dose. In 6 that grew an oxide or a nitride, it grew no metal, but nothing else either. For 7 precursors, its temperatures of decomposition were a mean 219 K from the published ones (42% of the absolute temperature; +162 K with its sign), or 120 K (23%; +40 K) if their carbon can become graphite, against 85 K for guessing their median. Many of the published ones are only upper bounds, and one is disputed. On the old cases, which are no test of the changes, it grew the metal in 19 of the 24 that did (RPBE in 4, and rev-vdW-DF2 in 2 if every adsorbate crowds every other), and wrongly in 3 of the 11 that didn't. It was off by 78 K (16%; +58 K) in 18 lowest reported temperatures of growth, against 47 K for guessing, and by 267 K (50%; +255 K) in 8 of decomposition, or 126 K (24%; +37 K) with graphite, against 86 K. Temperatures outside 50 to 650 °C count as those ends, and without graphite 9 of the 15 precursors didn't decompose below 650 °C. Most of the processes that grew the metal burn the ligands of Ru, Rh or Ir, and none confirms the model's growth from a chloride, or of a silicide or an aluminide. The model also missed our pass mark on published processes for Co, Cu, Ni, Pt, W and four nitrides, with no silicide or aluminide among them. They were listed beforehand, but the model was then changed after runs on closely related cycles, and a few weren't calculated. In rev-vdW-DF2 it grew the metal in 13 of 15 that did (7 if every adsorbate crowds every other, and 4 in RPBE), though two of those were only a Cu precursor's own decomposition. The count stayed at 13 until more of nitrogen's steps were added, which made it 14, but that came after these results had been seen, so the gain is no test. It grew the metal in just 2 of 12 more that had been set aside as poorer tests. It grew a conducting nitride in 2 of 10 that did, and only from 450 °C. Of 28 that gave an oxide, another nitride or nothing, it wrongly grew the conductor in 11 (4 with that crowding), and nothing in 14. With O₂ or O₃ as the only co-reactant, all 12 processes of Co, Cu, Ni and W really gave oxides, but it gave the metal in 7. It was off by a mean 122 K (23% of the absolute temperature; +89 K with its sign) in 11 lowest reported temperatures of growth, most of all on the nitrides, against 79 K for guessing their median. In 11 temperatures of decomposition, many only bounds and none on Cu or Ni, it was off by 264 K (51%; +264 K), or 135 K (26%; +84 K) with graphite, against 66 K. Those figures count as 650 °C the 2 that didn't grow below that, and the 7 that didn't decompose (1 with graphite)."], "members": [{"member": "NiSi(010)", "note": "None up to 923 K in rev-vdW-DF2 and RPBE. Perhaps lower in optB88-vdW. With shared crowding, 323 K. The cycles already deposit from 323 K in rev-vdW-DF2 (solid SiC) and 448 K in RPBE (solid C), and only the favouring of that solid keeps this from counting. How much of it would form wasn't calculated. At 75 °C in r²SCAN+rVV10 the deposit's ratio of Si to Ni is over an eighth off 1, so some or all of it is another silicide or the metal, though it counts as NiSi. Any metal from the precursor by itself grows at this compound face's rates, though it would soon cover the face, so such growth may be false. As the precursor lands, a ligand already lets go of much of its hold on the metal, so its binding includes that, and its first barriers aren't those of the whole molecule. Whether a search finds such a form is partly chance, and can make similar precursors' binding differ by over 2 eV. The precursor's carbon has no sink in the model's main runs, so any that stays shuts the face, and limits the growth by assumption. A lack of deposition by the precursor alone, or a window's upper end, is therefore no sign that it's stable. In the other limit, if its carbon can also become graphite with no barrier, which may be too easy, the precursor alone first goes on depositing at 175 °C in rev-vdW-DF2. Only bare C atoms and chains become graphite, so any other fragments can jam the face, and delay that by over 100 K. Growth counts as self-limited at 475 °C in RPBE, though it's unlimited at a lower temperature. Only thresholds tell the two apart, so it may still rise in step with the dose. At 50 °C in optB88-vdW the cycles don't settle, but swing, and their mean is given. Such swings need the model's uniform layer, and may not be real. In rev-vdW-DF2 at 75 °C a dose converts or removes nearly all of the main solid in the one layer within reach, so with a deeper reach it might go on. Near or below the simulated amounts of Ni*, DFT's layers rebuild the face or react, so their saturation is unsure, and a real face may go on reacting.", "r²SCAN+rVV10": 348.0, "optB88-vdW": 323.0}, {"member": "NiSi(111)", "note": "None up to 923 K in rev-vdW-DF2, r²SCAN+rVV10, optB88-vdW and RPBE. The precursor's carbon has no sink in the model's main runs, so any that stays shuts the face, and limits the growth by assumption. A lack of deposition by the precursor alone, or a window's upper end, is therefore no sign that it's stable. In the other limit, if its carbon can also become graphite with no barrier, which may be too easy, the precursor alone still stops up to 650 °C in rev-vdW-DF2. Other residues, or fragments that don't reach bare C, can still shut the face, so that is no sign of stability either."}, {"member": "NiSi₂(111)", "note": "None up to 923 K in RPBE. With shared crowding, 898 K. At 375 °C rev-vdW-DF2 favours solid C after Ni(CH2CHCH2)Cp, by 1.13 eV an atom. The model keeps such atoms on top, for another dose to remove, so a real film may be less pure, or that solid. Any metal from the precursor by itself grows at this compound face's rates, though it would soon cover the face, so such growth may be false. The precursor's carbon has no sink in the model's main runs, so any that stays shuts the face, and limits the growth by assumption. A lack of deposition by the precursor alone, or a window's upper end, is therefore no sign that it's stable. In the other limit, if its carbon can also become graphite with no barrier, which may be too easy, the precursor alone first goes on depositing at 550 °C in rev-vdW-DF2. Only bare C atoms and chains become graphite, so any other fragments can jam the face, and delay that by over 100 K. In rev-vdW-DF2 at 325 °C a dose converts or removes nearly all of the main solid in the one layer within reach, so with a deeper reach it might go on. Near or below the simulated amounts of Cl*, DFT's layers rebuild the face or react, so their saturation is unsure, and a real face may go on reacting.", "rev-vdW-DF2": 598.0, "optB88-vdW": 598.0}, {"member": "δ-Ni₂Si(100)", "note": "None up to 923 K in rev-vdW-DF2, r²SCAN+rVV10, optB88-vdW and RPBE. Any metal from the precursor by itself grows at this compound face's rates, though it would soon cover the face, so such growth may be false. As the precursor lands, a ligand already lets go of much of its hold on the metal, so its binding includes that, and its first barriers aren't those of the whole molecule. Whether a search finds such a form is partly chance, and can make similar precursors' binding differ by over 2 eV. The precursor's carbon has no sink in the model's main runs, so any that stays shuts the face, and limits the growth by assumption. A lack of deposition by the precursor alone, or a window's upper end, is therefore no sign that it's stable. In the other limit, if its carbon can also become graphite with no barrier, which may be too easy, the precursor alone first goes on depositing at 475 °C in rev-vdW-DF2. Only bare C atoms and chains become graphite, so any other fragments can jam the face, and delay that by over 100 K. Near or below the simulated amounts of Si* and SiCl*, DFT's layers rebuild the face or react, so their saturation is unsure, and a real face may go on reacting."}]}, {"quantity": "the lowest temperature at which the precursor by itself goes on depositing its metal, or a carbide, nitride, oxide or phosphide of it, in K", "methods_and_checks": ["Our own mean-field simulations of thermal ALD on one face of the film, every 25 °C from 50 to 650 °C, with rate constants from plane-wave DFT: rev-vdW-DF2's structures and vibrations, and each functional's single points. Doses are 10 Pa of the precursor for 2 s and 100 Pa of each co-reactant for 10 s. optB88-vdW is close kin to rev-vdW-DF2, and RPBE has no dispersion, which can give a molecule a false barrier to landing. The model has only the film's own surface and buries free carbon only where a quantity says so, so it can miss the decomposition that ends a real window. It assumes that by-products never return, so that an uphill cycle can run, that a dose of Si or B limits itself, and that just one layer of a compound film can react in a cycle, and mixes freely. It also assumes that H and a co-reactant's own species don't crowd the precursor's, though in DFT's layers they do. Many windows rest on that, so a note gives rev-vdW-DF2's value with shared crowding where it differs. Each cycle has its own list of steps, whose choice can change a carbon-bearing precursor's growth hundreds of times, and decide whether there is any. A full layer can jam, since a step's products need their whole size in it, which can give a false lack of growth. Growth can be very sensitive to those sizes: making one residue 7% smaller cut one cycle's a hundredfold, and giving fragments that differ only in H their own sizes, in place of one, moved some onsets by over 200 K, in several functionals alike. Growth counts as the film's where it's near its composition, the precursor doesn't go on depositing with its residues, and no one foreign solid stays favoured, with over one atom a nm² of its foreign elements on the face, through all the doses (in unlimited growth, the precursor's) of the last cycle, or of most of the last ones where they swing. One usually is after some dose, so a real film may be impure. Growth doesn't count as self-limited where a longer dose of the precursor, or of a co-reactant with Al or Zn, was found to raise the deposit steeply, to several layers. All four functionals put every checked deposition from a halide, a carbonyl or RuO4 too far uphill, by about half of its enthalpy's mean size, so a lack of growth, or etching, may be false even where they agree. This model missed our pass mark against published processes (70% of each outcome right, and temperatures within 50 K, better than guessing their median and 75% in order). So did an earlier version, whose cases guided its changes. It ran at its own doses, on flat faces, and is fitted to no case, but wasn't built blind to any. Growth counted, self-limited or not, at any temperature that the paper tried, unless one foreign solid stayed favoured. The figures are rev-vdW-DF2's. Its new cases are too few for a pass. Of 6 processes that grew the metal, it grew it in 3, but all of those are just old cases with one more dose. In 6 that grew an oxide or a nitride, it grew no metal, but nothing else either. For 7 precursors, its temperatures of decomposition were a mean 219 K from the published ones (42% of the absolute temperature; +162 K with its sign), or 120 K (23%; +40 K) if their carbon can become graphite, against 85 K for guessing their median. Many of the published ones are only upper bounds, and one is disputed. On the old cases, which are no test of the changes, it grew the metal in 19 of the 24 that did (RPBE in 4, and rev-vdW-DF2 in 2 if every adsorbate crowds every other), and wrongly in 3 of the 11 that didn't. It was off by 78 K (16%; +58 K) in 18 lowest reported temperatures of growth, against 47 K for guessing, and by 267 K (50%; +255 K) in 8 of decomposition, or 126 K (24%; +37 K) with graphite, against 86 K. Temperatures outside 50 to 650 °C count as those ends, and without graphite 9 of the 15 precursors didn't decompose below 650 °C. Most of the processes that grew the metal burn the ligands of Ru, Rh or Ir, and none confirms the model's growth from a chloride, or of a silicide or an aluminide. The model also missed our pass mark on published processes for Co, Cu, Ni, Pt, W and four nitrides, with no silicide or aluminide among them. They were listed beforehand, but the model was then changed after runs on closely related cycles, and a few weren't calculated. In rev-vdW-DF2 it grew the metal in 13 of 15 that did (7 if every adsorbate crowds every other, and 4 in RPBE), though two of those were only a Cu precursor's own decomposition. The count stayed at 13 until more of nitrogen's steps were added, which made it 14, but that came after these results had been seen, so the gain is no test. It grew the metal in just 2 of 12 more that had been set aside as poorer tests. It grew a conducting nitride in 2 of 10 that did, and only from 450 °C. Of 28 that gave an oxide, another nitride or nothing, it wrongly grew the conductor in 11 (4 with that crowding), and nothing in 14. With O₂ or O₃ as the only co-reactant, all 12 processes of Co, Cu, Ni and W really gave oxides, but it gave the metal in 7. It was off by a mean 122 K (23% of the absolute temperature; +89 K with its sign) in 11 lowest reported temperatures of growth, most of all on the nitrides, against 79 K for guessing their median. In 11 temperatures of decomposition, many only bounds and none on Cu or Ni, it was off by 264 K (51%; +264 K), or 135 K (26%; +84 K) with graphite, against 66 K. Those figures count as 650 °C the 2 that didn't grow below that, and the 7 that didn't decompose (1 with graphite)."], "members": [{"member": "NiSi(010)", "note": "With shared crowding, 598 K. Any metal from the precursor by itself grows at this compound face's rates, though it would soon cover the face, so such growth may be false. As the precursor lands, a ligand already lets go of much of its hold on the metal, so its binding includes that, and its first barriers aren't those of the whole molecule. Whether a search finds such a form is partly chance, and can make similar precursors' binding differ by over 2 eV. The precursor's carbon has no sink in the model's main runs, so any that stays shuts the face, and limits the growth by assumption. A lack of deposition by the precursor alone, or a window's upper end, is therefore no sign that it's stable. In the other limit, if its carbon can also become graphite with no barrier, which may be too easy, the precursor alone first goes on depositing at 175 °C in rev-vdW-DF2. Only bare C atoms and chains become graphite, so any other fragments can jam the face, and delay that by over 100 K. Near or below the simulated amounts of Ni*, DFT's layers rebuild the face or react, so their saturation is unsure, and a real face may go on reacting.", "rev-vdW-DF2": 798.0, "r²SCAN+rVV10": 873.0, "optB88-vdW": 773.0, "RPBE": 548.0}, {"member": "NiSi(111)", "note": "No temperature can be given in rev-vdW-DF2, r²SCAN+rVV10, optB88-vdW and RPBE. The precursor's carbon has no sink in the model's main runs, so any that stays shuts the face, and limits the growth by assumption. A lack of deposition by the precursor alone, or a window's upper end, is therefore no sign that it's stable. In the other limit, if its carbon can also become graphite with no barrier, which may be too easy, the precursor alone still stops up to 650 °C in rev-vdW-DF2. Other residues, or fragments that don't reach bare C, can still shut the face, so that is no sign of stability either."}, {"member": "NiSi₂(111)", "note": "No temperature can be given in RPBE. With shared crowding, 823 K. Any metal from the precursor by itself grows at this compound face's rates, though it would soon cover the face, so such growth may be false. The precursor's carbon has no sink in the model's main runs, so any that stays shuts the face, and limits the growth by assumption. A lack of deposition by the precursor alone, or a window's upper end, is therefore no sign that it's stable. In the other limit, if its carbon can also become graphite with no barrier, which may be too easy, the precursor alone first goes on depositing at 550 °C in rev-vdW-DF2. Only bare C atoms and chains become graphite, so any other fragments can jam the face, and delay that by over 100 K.", "rev-vdW-DF2": 873.0, "r²SCAN+rVV10": 898.0, "optB88-vdW": 873.0}, {"member": "δ-Ni₂Si(100)", "note": "No temperature can be given in rev-vdW-DF2, optB88-vdW and RPBE. With shared crowding, 673 K. Any metal from the precursor by itself grows at this compound face's rates, though it would soon cover the face, so such growth may be false. As the precursor lands, a ligand already lets go of much of its hold on the metal, so its binding includes that, and its first barriers aren't those of the whole molecule. Whether a search finds such a form is partly chance, and can make similar precursors' binding differ by over 2 eV. The precursor's carbon has no sink in the model's main runs, so any that stays shuts the face, and limits the growth by assumption. A lack of deposition by the precursor alone, or a window's upper end, is therefore no sign that it's stable. In the other limit, if its carbon can also become graphite with no barrier, which may be too easy, the precursor alone first goes on depositing at 475 °C in rev-vdW-DF2. Only bare C atoms and chains become graphite, so any other fragments can jam the face, and delay that by over 100 K.", "r²SCAN+rVV10": 873.0}], "agreement": {"margin": 25.0, "all methods but RPBE": {"on_each_member's_sign": {"agree": 2, "disagree": 0}, "on_each_pair's_order": {"agree": 0, "disagree": 0, "too_close_to_tell": 1}}, "all methods": {"on_each_member's_sign": {"agree": 2, "disagree": 0}, "on_each_pair's_order": {"agree": 0, "disagree": 0, "too_close_to_tell": 1}}, "rev-vdW-DF2 against r²SCAN+rVV10": {"on_each_member's_sign": {"agree": 2, "disagree": 0}, "on_each_pair's_order": {"agree": 0, "disagree": 0, "too_close_to_tell": 1}, "mean_difference": -50.0, "mean_absolute_difference_as_percent_of_the_mean_size": 5.6, "mean_absolute_difference_in_changes_between_members_as_percent_of_their_mean_size": null}, "optB88-vdW against r²SCAN+rVV10": {"on_each_member's_sign": {"agree": 2, "disagree": 0}, "on_each_pair's_order": {"agree": 0, "disagree": 0, "too_close_to_tell": 1}, "mean_difference": -62.5, "mean_absolute_difference_as_percent_of_the_mean_size": 7.1, "mean_absolute_difference_in_changes_between_members_as_percent_of_their_mean_size": null}}}, {"quantity": "the lowest temperature at which one dose of the precursor by itself leaves a C atom a nm² in broken ligands, in K", "methods_and_checks": ["Our own mean-field simulations of thermal ALD on one face of the film, every 25 °C from 50 to 650 °C, with rate constants from plane-wave DFT: rev-vdW-DF2's structures and vibrations, and each functional's single points. Doses are 10 Pa of the precursor for 2 s and 100 Pa of each co-reactant for 10 s. optB88-vdW is close kin to rev-vdW-DF2, and RPBE has no dispersion, which can give a molecule a false barrier to landing. The model has only the film's own surface and buries free carbon only where a quantity says so, so it can miss the decomposition that ends a real window. It assumes that by-products never return, so that an uphill cycle can run, that a dose of Si or B limits itself, and that just one layer of a compound film can react in a cycle, and mixes freely. It also assumes that H and a co-reactant's own species don't crowd the precursor's, though in DFT's layers they do. Many windows rest on that, so a note gives rev-vdW-DF2's value with shared crowding where it differs. Each cycle has its own list of steps, whose choice can change a carbon-bearing precursor's growth hundreds of times, and decide whether there is any. A full layer can jam, since a step's products need their whole size in it, which can give a false lack of growth. Growth can be very sensitive to those sizes: making one residue 7% smaller cut one cycle's a hundredfold, and giving fragments that differ only in H their own sizes, in place of one, moved some onsets by over 200 K, in several functionals alike. Growth counts as the film's where it's near its composition, the precursor doesn't go on depositing with its residues, and no one foreign solid stays favoured, with over one atom a nm² of its foreign elements on the face, through all the doses (in unlimited growth, the precursor's) of the last cycle, or of most of the last ones where they swing. One usually is after some dose, so a real film may be impure. Growth doesn't count as self-limited where a longer dose of the precursor, or of a co-reactant with Al or Zn, was found to raise the deposit steeply, to several layers. All four functionals put every checked deposition from a halide, a carbonyl or RuO4 too far uphill, by about half of its enthalpy's mean size, so a lack of growth, or etching, may be false even where they agree. This model missed our pass mark against published processes (70% of each outcome right, and temperatures within 50 K, better than guessing their median and 75% in order). So did an earlier version, whose cases guided its changes. It ran at its own doses, on flat faces, and is fitted to no case, but wasn't built blind to any. Growth counted, self-limited or not, at any temperature that the paper tried, unless one foreign solid stayed favoured. The figures are rev-vdW-DF2's. Its new cases are too few for a pass. Of 6 processes that grew the metal, it grew it in 3, but all of those are just old cases with one more dose. In 6 that grew an oxide or a nitride, it grew no metal, but nothing else either. For 7 precursors, its temperatures of decomposition were a mean 219 K from the published ones (42% of the absolute temperature; +162 K with its sign), or 120 K (23%; +40 K) if their carbon can become graphite, against 85 K for guessing their median. Many of the published ones are only upper bounds, and one is disputed. On the old cases, which are no test of the changes, it grew the metal in 19 of the 24 that did (RPBE in 4, and rev-vdW-DF2 in 2 if every adsorbate crowds every other), and wrongly in 3 of the 11 that didn't. It was off by 78 K (16%; +58 K) in 18 lowest reported temperatures of growth, against 47 K for guessing, and by 267 K (50%; +255 K) in 8 of decomposition, or 126 K (24%; +37 K) with graphite, against 86 K. Temperatures outside 50 to 650 °C count as those ends, and without graphite 9 of the 15 precursors didn't decompose below 650 °C. Most of the processes that grew the metal burn the ligands of Ru, Rh or Ir, and none confirms the model's growth from a chloride, or of a silicide or an aluminide. The model also missed our pass mark on published processes for Co, Cu, Ni, Pt, W and four nitrides, with no silicide or aluminide among them. They were listed beforehand, but the model was then changed after runs on closely related cycles, and a few weren't calculated. In rev-vdW-DF2 it grew the metal in 13 of 15 that did (7 if every adsorbate crowds every other, and 4 in RPBE), though two of those were only a Cu precursor's own decomposition. The count stayed at 13 until more of nitrogen's steps were added, which made it 14, but that came after these results had been seen, so the gain is no test. It grew the metal in just 2 of 12 more that had been set aside as poorer tests. It grew a conducting nitride in 2 of 10 that did, and only from 450 °C. Of 28 that gave an oxide, another nitride or nothing, it wrongly grew the conductor in 11 (4 with that crowding), and nothing in 14. With O₂ or O₃ as the only co-reactant, all 12 processes of Co, Cu, Ni and W really gave oxides, but it gave the metal in 7. It was off by a mean 122 K (23% of the absolute temperature; +89 K with its sign) in 11 lowest reported temperatures of growth, most of all on the nitrides, against 79 K for guessing their median. In 11 temperatures of decomposition, many only bounds and none on Cu or Ni, it was off by 264 K (51%; +264 K), or 135 K (26%; +84 K) with graphite, against 66 K. Those figures count as 650 °C the 2 that didn't grow below that, and the 7 that didn't decompose (1 with graphite)."], "members": [{"member": "NiSi(010)", "note": "Perhaps lower in rev-vdW-DF2, r²SCAN+rVV10, optB88-vdW and RPBE. With shared crowding, 348 K. Any metal from the precursor by itself grows at this compound face's rates, though it would soon cover the face, so such growth may be false. As the precursor lands, a ligand already lets go of much of its hold on the metal, so its binding includes that, and its first barriers aren't those of the whole molecule. Whether a search finds such a form is partly chance, and can make similar precursors' binding differ by over 2 eV. The precursor's carbon has no sink in the model's main runs, so any that stays shuts the face, and limits the growth by assumption. A lack of deposition by the precursor alone, or a window's upper end, is therefore no sign that it's stable. In the other limit, if its carbon can also become graphite with no barrier, which may be too easy, the precursor alone first goes on depositing at 175 °C in rev-vdW-DF2. Only bare C atoms and chains become graphite, so any other fragments can jam the face, and delay that by over 100 K. Near or below the simulated amounts of Ni*, DFT's layers rebuild the face or react, so their saturation is unsure, and a real face may go on reacting.", "rev-vdW-DF2": 323.0, "r²SCAN+rVV10": 323.0, "optB88-vdW": 323.0, "RPBE": 323.0}, {"member": "NiSi(111)", "note": "Perhaps lower in rev-vdW-DF2, r²SCAN+rVV10 and optB88-vdW. With shared crowding, 473 K. The precursor's carbon has no sink in the model's main runs, so any that stays shuts the face, and limits the growth by assumption. A lack of deposition by the precursor alone, or a window's upper end, is therefore no sign that it's stable. In the other limit, if its carbon can also become graphite with no barrier, which may be too easy, the precursor alone still stops up to 650 °C in rev-vdW-DF2. Other residues, or fragments that don't reach bare C, can still shut the face, so that is no sign of stability either.", "rev-vdW-DF2": 323.0, "r²SCAN+rVV10": 323.0, "optB88-vdW": 323.0, "RPBE": 448.0}, {"member": "NiSi₂(111)", "note": "Perhaps lower in rev-vdW-DF2, r²SCAN+rVV10, optB88-vdW and RPBE. With shared crowding, 448 K. Any metal from the precursor by itself grows at this compound face's rates, though it would soon cover the face, so such growth may be false. The precursor's carbon has no sink in the model's main runs, so any that stays shuts the face, and limits the growth by assumption. A lack of deposition by the precursor alone, or a window's upper end, is therefore no sign that it's stable. In the other limit, if its carbon can also become graphite with no barrier, which may be too easy, the precursor alone first goes on depositing at 550 °C in rev-vdW-DF2. Only bare C atoms and chains become graphite, so any other fragments can jam the face, and delay that by over 100 K.", "rev-vdW-DF2": 323.0, "r²SCAN+rVV10": 323.0, "optB88-vdW": 323.0, "RPBE": 323.0}, {"member": "δ-Ni₂Si(100)", "note": "Perhaps lower in rev-vdW-DF2, r²SCAN+rVV10, optB88-vdW and RPBE. Any metal from the precursor by itself grows at this compound face's rates, though it would soon cover the face, so such growth may be false. As the precursor lands, a ligand already lets go of much of its hold on the metal, so its binding includes that, and its first barriers aren't those of the whole molecule. Whether a search finds such a form is partly chance, and can make similar precursors' binding differ by over 2 eV. The precursor's carbon has no sink in the model's main runs, so any that stays shuts the face, and limits the growth by assumption. A lack of deposition by the precursor alone, or a window's upper end, is therefore no sign that it's stable. In the other limit, if its carbon can also become graphite with no barrier, which may be too easy, the precursor alone first goes on depositing at 475 °C in rev-vdW-DF2. Only bare C atoms and chains become graphite, so any other fragments can jam the face, and delay that by over 100 K.", "rev-vdW-DF2": 323.0, "r²SCAN+rVV10": 323.0, "optB88-vdW": 323.0, "RPBE": 323.0}], "agreement": {"margin": 25.0, "all methods but RPBE": {"on_each_member's_sign": {"agree": 4, "disagree": 0}, "on_each_pair's_order": {"agree": 0, "disagree": 0, "too_close_to_tell": 6}}, "all methods": {"on_each_member's_sign": {"agree": 4, "disagree": 0}, "on_each_pair's_order": {"agree": 0, "disagree": 0, "too_close_to_tell": 6}}, "r²SCAN+rVV10 against rev-vdW-DF2": {"on_each_member's_sign": {"agree": 4, "disagree": 0}, "on_each_pair's_order": {"agree": 0, "disagree": 0, "too_close_to_tell": 6}, "mean_difference": 0.0, "mean_absolute_difference_as_percent_of_the_mean_size": 0.0, "mean_absolute_difference_in_changes_between_members_as_percent_of_their_mean_size": null}, "optB88-vdW against rev-vdW-DF2": {"on_each_member's_sign": {"agree": 4, "disagree": 0}, "on_each_pair's_order": {"agree": 0, "disagree": 0, "too_close_to_tell": 6}, "mean_difference": 0.0, "mean_absolute_difference_as_percent_of_the_mean_size": 0.0, "mean_absolute_difference_in_changes_between_members_as_percent_of_their_mean_size": null}, "RPBE against rev-vdW-DF2": {"on_each_member's_sign": {"agree": 4, "disagree": 0}, "on_each_pair's_order": {"agree": 0, "disagree": 0, "too_close_to_tell": 6}, "mean_difference": 31.2, "mean_absolute_difference_as_percent_of_the_mean_size": 9.7, "mean_absolute_difference_in_changes_between_members_as_percent_of_their_mean_size": null}}}, {"quantity": "the lowest temperature at which the precursor by itself goes on depositing if its carbon can also become graphite with no barrier, in K", "methods_and_checks": ["Our own mean-field simulations of thermal ALD on one face of the film, every 25 °C from 50 to 650 °C, with rate constants from plane-wave DFT: rev-vdW-DF2's structures and vibrations, and each functional's single points. Doses are 10 Pa of the precursor for 2 s and 100 Pa of each co-reactant for 10 s. optB88-vdW is close kin to rev-vdW-DF2, and RPBE has no dispersion, which can give a molecule a false barrier to landing. The model has only the film's own surface and buries free carbon only where a quantity says so, so it can miss the decomposition that ends a real window. It assumes that by-products never return, so that an uphill cycle can run, that a dose of Si or B limits itself, and that just one layer of a compound film can react in a cycle, and mixes freely. It also assumes that H and a co-reactant's own species don't crowd the precursor's, though in DFT's layers they do. Many windows rest on that, so a note gives rev-vdW-DF2's value with shared crowding where it differs. Each cycle has its own list of steps, whose choice can change a carbon-bearing precursor's growth hundreds of times, and decide whether there is any. A full layer can jam, since a step's products need their whole size in it, which can give a false lack of growth. Growth can be very sensitive to those sizes: making one residue 7% smaller cut one cycle's a hundredfold, and giving fragments that differ only in H their own sizes, in place of one, moved some onsets by over 200 K, in several functionals alike. Growth counts as the film's where it's near its composition, the precursor doesn't go on depositing with its residues, and no one foreign solid stays favoured, with over one atom a nm² of its foreign elements on the face, through all the doses (in unlimited growth, the precursor's) of the last cycle, or of most of the last ones where they swing. One usually is after some dose, so a real film may be impure. Growth doesn't count as self-limited where a longer dose of the precursor, or of a co-reactant with Al or Zn, was found to raise the deposit steeply, to several layers. All four functionals put every checked deposition from a halide, a carbonyl or RuO4 too far uphill, by about half of its enthalpy's mean size, so a lack of growth, or etching, may be false even where they agree. This model missed our pass mark against published processes (70% of each outcome right, and temperatures within 50 K, better than guessing their median and 75% in order). So did an earlier version, whose cases guided its changes. It ran at its own doses, on flat faces, and is fitted to no case, but wasn't built blind to any. Growth counted, self-limited or not, at any temperature that the paper tried, unless one foreign solid stayed favoured. The figures are rev-vdW-DF2's. Its new cases are too few for a pass. Of 6 processes that grew the metal, it grew it in 3, but all of those are just old cases with one more dose. In 6 that grew an oxide or a nitride, it grew no metal, but nothing else either. For 7 precursors, its temperatures of decomposition were a mean 219 K from the published ones (42% of the absolute temperature; +162 K with its sign), or 120 K (23%; +40 K) if their carbon can become graphite, against 85 K for guessing their median. Many of the published ones are only upper bounds, and one is disputed. On the old cases, which are no test of the changes, it grew the metal in 19 of the 24 that did (RPBE in 4, and rev-vdW-DF2 in 2 if every adsorbate crowds every other), and wrongly in 3 of the 11 that didn't. It was off by 78 K (16%; +58 K) in 18 lowest reported temperatures of growth, against 47 K for guessing, and by 267 K (50%; +255 K) in 8 of decomposition, or 126 K (24%; +37 K) with graphite, against 86 K. Temperatures outside 50 to 650 °C count as those ends, and without graphite 9 of the 15 precursors didn't decompose below 650 °C. Most of the processes that grew the metal burn the ligands of Ru, Rh or Ir, and none confirms the model's growth from a chloride, or of a silicide or an aluminide. The model also missed our pass mark on published processes for Co, Cu, Ni, Pt, W and four nitrides, with no silicide or aluminide among them. They were listed beforehand, but the model was then changed after runs on closely related cycles, and a few weren't calculated. In rev-vdW-DF2 it grew the metal in 13 of 15 that did (7 if every adsorbate crowds every other, and 4 in RPBE), though two of those were only a Cu precursor's own decomposition. The count stayed at 13 until more of nitrogen's steps were added, which made it 14, but that came after these results had been seen, so the gain is no test. It grew the metal in just 2 of 12 more that had been set aside as poorer tests. It grew a conducting nitride in 2 of 10 that did, and only from 450 °C. Of 28 that gave an oxide, another nitride or nothing, it wrongly grew the conductor in 11 (4 with that crowding), and nothing in 14. With O₂ or O₃ as the only co-reactant, all 12 processes of Co, Cu, Ni and W really gave oxides, but it gave the metal in 7. It was off by a mean 122 K (23% of the absolute temperature; +89 K with its sign) in 11 lowest reported temperatures of growth, most of all on the nitrides, against 79 K for guessing their median. In 11 temperatures of decomposition, many only bounds and none on Cu or Ni, it was off by 264 K (51%; +264 K), or 135 K (26%; +84 K) with graphite, against 66 K. Those figures count as 650 °C the 2 that didn't grow below that, and the 7 that didn't decompose (1 with graphite)."], "members": [{"member": "NiSi(010)", "note": "With shared crowding, 523 K. Any metal from the precursor by itself grows at this compound face's rates, though it would soon cover the face, so such growth may be false. As the precursor lands, a ligand already lets go of much of its hold on the metal, so its binding includes that, and its first barriers aren't those of the whole molecule. Whether a search finds such a form is partly chance, and can make similar precursors' binding differ by over 2 eV. The precursor's carbon has no sink in the model's main runs, so any that stays shuts the face, and limits the growth by assumption. A lack of deposition by the precursor alone, or a window's upper end, is therefore no sign that it's stable. In the other limit, if its carbon can also become graphite with no barrier, which may be too easy, the precursor alone first goes on depositing at 175 °C in rev-vdW-DF2. Only bare C atoms and chains become graphite, so any other fragments can jam the face, and delay that by over 100 K. Near or below the simulated amounts of Ni*, DFT's layers rebuild the face or react, so their saturation is unsure, and a real face may go on reacting.", "rev-vdW-DF2": 448.0, "r²SCAN+rVV10": 473.0, "optB88-vdW": 473.0, "RPBE": 498.0}, {"member": "NiSi(111)", "note": "No temperature can be given in rev-vdW-DF2, r²SCAN+rVV10 and optB88-vdW. With shared crowding, 923 K. The precursor's carbon has no sink in the model's main runs, so any that stays shuts the face, and limits the growth by assumption. A lack of deposition by the precursor alone, or a window's upper end, is therefore no sign that it's stable. In the other limit, if its carbon can also become graphite with no barrier, which may be too easy, the precursor alone still stops up to 650 °C in rev-vdW-DF2. Other residues, or fragments that don't reach bare C, can still shut the face, so that is no sign of stability either.", "RPBE": 923.0}, {"member": "NiSi₂(111)", "note": "No temperature can be given in RPBE. Any metal from the precursor by itself grows at this compound face's rates, though it would soon cover the face, so such growth may be false. The precursor's carbon has no sink in the model's main runs, so any that stays shuts the face, and limits the growth by assumption. A lack of deposition by the precursor alone, or a window's upper end, is therefore no sign that it's stable. In the other limit, if its carbon can also become graphite with no barrier, which may be too easy, the precursor alone first goes on depositing at 550 °C in rev-vdW-DF2. Only bare C atoms and chains become graphite, so any other fragments can jam the face, and delay that by over 100 K.", "rev-vdW-DF2": 823.0, "r²SCAN+rVV10": 873.0, "optB88-vdW": 848.0}, {"member": "δ-Ni₂Si(100)", "note": "With shared crowding, 673 K. Any metal from the precursor by itself grows at this compound face's rates, though it would soon cover the face, so such growth may be false. As the precursor lands, a ligand already lets go of much of its hold on the metal, so its binding includes that, and its first barriers aren't those of the whole molecule. Whether a search finds such a form is partly chance, and can make similar precursors' binding differ by over 2 eV. The precursor's carbon has no sink in the model's main runs, so any that stays shuts the face, and limits the growth by assumption. A lack of deposition by the precursor alone, or a window's upper end, is therefore no sign that it's stable. In the other limit, if its carbon can also become graphite with no barrier, which may be too easy, the precursor alone first goes on depositing at 475 °C in rev-vdW-DF2. Only bare C atoms and chains become graphite, so any other fragments can jam the face, and delay that by over 100 K.", "rev-vdW-DF2": 748.0, "r²SCAN+rVV10": 773.0, "optB88-vdW": 748.0, "RPBE": 748.0}], "agreement": {"margin": 25.0, "all methods but RPBE": {"on_each_member's_sign": {"agree": 3, "disagree": 0}, "on_each_pair's_order": {"agree": 3, "disagree": 0}}, "all methods": {"on_each_member's_sign": {"agree": 3, "disagree": 0}, "on_each_pair's_order": {"agree": 3, "disagree": 0}}, "r²SCAN+rVV10 against rev-vdW-DF2": {"on_each_member's_sign": {"agree": 3, "disagree": 0}, "on_each_pair's_order": {"agree": 3, "disagree": 0}, "mean_difference": 33.3, "mean_absolute_difference_as_percent_of_the_mean_size": 5.0, "mean_absolute_difference_in_changes_between_members_as_percent_of_their_mean_size": 6.7}, "optB88-vdW against rev-vdW-DF2": {"on_each_member's_sign": {"agree": 3, "disagree": 0}, "on_each_pair's_order": {"agree": 3, "disagree": 0}, "mean_difference": 16.7, "mean_absolute_difference_as_percent_of_the_mean_size": 2.5, "mean_absolute_difference_in_changes_between_members_as_percent_of_their_mean_size": 6.7}, "RPBE against rev-vdW-DF2": {"on_each_member's_sign": {"agree": 2, "disagree": 0}, "on_each_pair's_order": {"agree": 1, "disagree": 0}, "mean_difference": 25.0, "mean_absolute_difference_as_percent_of_the_mean_size": 4.2, "mean_absolute_difference_in_changes_between_members_as_percent_of_their_mean_size": 16.7}}}, {"quantity": "the width of the film's window of self-limited growth up to 400 °C, in K (25 for each temperature in it)", "methods_and_checks": ["Our own mean-field simulations of thermal ALD on one face of the film, every 25 °C from 50 to 650 °C, with rate constants from plane-wave DFT: rev-vdW-DF2's structures and vibrations, and each functional's single points. Doses are 10 Pa of the precursor for 2 s and 100 Pa of each co-reactant for 10 s. optB88-vdW is close kin to rev-vdW-DF2, and RPBE has no dispersion, which can give a molecule a false barrier to landing. The model has only the film's own surface and buries free carbon only where a quantity says so, so it can miss the decomposition that ends a real window. It assumes that by-products never return, so that an uphill cycle can run, that a dose of Si or B limits itself, and that just one layer of a compound film can react in a cycle, and mixes freely. It also assumes that H and a co-reactant's own species don't crowd the precursor's, though in DFT's layers they do. Many windows rest on that, so a note gives rev-vdW-DF2's value with shared crowding where it differs. Each cycle has its own list of steps, whose choice can change a carbon-bearing precursor's growth hundreds of times, and decide whether there is any. A full layer can jam, since a step's products need their whole size in it, which can give a false lack of growth. Growth can be very sensitive to those sizes: making one residue 7% smaller cut one cycle's a hundredfold, and giving fragments that differ only in H their own sizes, in place of one, moved some onsets by over 200 K, in several functionals alike. Growth counts as the film's where it's near its composition, the precursor doesn't go on depositing with its residues, and no one foreign solid stays favoured, with over one atom a nm² of its foreign elements on the face, through all the doses (in unlimited growth, the precursor's) of the last cycle, or of most of the last ones where they swing. One usually is after some dose, so a real film may be impure. Growth doesn't count as self-limited where a longer dose of the precursor, or of a co-reactant with Al or Zn, was found to raise the deposit steeply, to several layers. All four functionals put every checked deposition from a halide, a carbonyl or RuO4 too far uphill, by about half of its enthalpy's mean size, so a lack of growth, or etching, may be false even where they agree. This model missed our pass mark against published processes (70% of each outcome right, and temperatures within 50 K, better than guessing their median and 75% in order). So did an earlier version, whose cases guided its changes. It ran at its own doses, on flat faces, and is fitted to no case, but wasn't built blind to any. Growth counted, self-limited or not, at any temperature that the paper tried, unless one foreign solid stayed favoured. The figures are rev-vdW-DF2's. Its new cases are too few for a pass. Of 6 processes that grew the metal, it grew it in 3, but all of those are just old cases with one more dose. In 6 that grew an oxide or a nitride, it grew no metal, but nothing else either. For 7 precursors, its temperatures of decomposition were a mean 219 K from the published ones (42% of the absolute temperature; +162 K with its sign), or 120 K (23%; +40 K) if their carbon can become graphite, against 85 K for guessing their median. Many of the published ones are only upper bounds, and one is disputed. On the old cases, which are no test of the changes, it grew the metal in 19 of the 24 that did (RPBE in 4, and rev-vdW-DF2 in 2 if every adsorbate crowds every other), and wrongly in 3 of the 11 that didn't. It was off by 78 K (16%; +58 K) in 18 lowest reported temperatures of growth, against 47 K for guessing, and by 267 K (50%; +255 K) in 8 of decomposition, or 126 K (24%; +37 K) with graphite, against 86 K. Temperatures outside 50 to 650 °C count as those ends, and without graphite 9 of the 15 precursors didn't decompose below 650 °C. Most of the processes that grew the metal burn the ligands of Ru, Rh or Ir, and none confirms the model's growth from a chloride, or of a silicide or an aluminide. The model also missed our pass mark on published processes for Co, Cu, Ni, Pt, W and four nitrides, with no silicide or aluminide among them. They were listed beforehand, but the model was then changed after runs on closely related cycles, and a few weren't calculated. In rev-vdW-DF2 it grew the metal in 13 of 15 that did (7 if every adsorbate crowds every other, and 4 in RPBE), though two of those were only a Cu precursor's own decomposition. The count stayed at 13 until more of nitrogen's steps were added, which made it 14, but that came after these results had been seen, so the gain is no test. It grew the metal in just 2 of 12 more that had been set aside as poorer tests. It grew a conducting nitride in 2 of 10 that did, and only from 450 °C. Of 28 that gave an oxide, another nitride or nothing, it wrongly grew the conductor in 11 (4 with that crowding), and nothing in 14. With O₂ or O₃ as the only co-reactant, all 12 processes of Co, Cu, Ni and W really gave oxides, but it gave the metal in 7. It was off by a mean 122 K (23% of the absolute temperature; +89 K with its sign) in 11 lowest reported temperatures of growth, most of all on the nitrides, against 79 K for guessing their median. In 11 temperatures of decomposition, many only bounds and none on Cu or Ni, it was off by 264 K (51%; +264 K), or 135 K (26%; +84 K) with graphite, against 66 K. Those figures count as 650 °C the 2 that didn't grow below that, and the 7 that didn't decompose (1 with graphite)."], "members": [{"member": "NiSi(010)", "note": "With shared crowding, 25 K. At 75 °C in r²SCAN+rVV10 the deposit's ratio of Si to Ni is over an eighth off 1, so some or all of it is another silicide or the metal, though it counts as NiSi. Any metal from the precursor by itself grows at this compound face's rates, though it would soon cover the face, so such growth may be false. As the precursor lands, a ligand already lets go of much of its hold on the metal, so its binding includes that, and its first barriers aren't those of the whole molecule. Whether a search finds such a form is partly chance, and can make similar precursors' binding differ by over 2 eV. The precursor's carbon has no sink in the model's main runs, so any that stays shuts the face, and limits the growth by assumption. A lack of deposition by the precursor alone, or a window's upper end, is therefore no sign that it's stable. In the other limit, if its carbon can also become graphite with no barrier, which may be too easy, the precursor alone first goes on depositing at 175 °C in rev-vdW-DF2. Only bare C atoms and chains become graphite, so any other fragments can jam the face, and delay that by over 100 K. Growth counts as self-limited at 475 °C in RPBE, though it's unlimited at a lower temperature. Only thresholds tell the two apart, so it may still rise in step with the dose. At 50 °C in optB88-vdW the cycles don't settle, but swing, and their mean is given. Such swings need the model's uniform layer, and may not be real. In rev-vdW-DF2 at 75 °C a dose converts or removes nearly all of the main solid in the one layer within reach, so with a deeper reach it might go on. Near or below the simulated amounts of Ni*, DFT's layers rebuild the face or react, so their saturation is unsure, and a real face may go on reacting.", "rev-vdW-DF2": 0.0, "optB88-vdW": 25.0, "RPBE": 0.0}, {"member": "NiSi(111)", "note": "The precursor's carbon has no sink in the model's main runs, so any that stays shuts the face, and limits the growth by assumption. A lack of deposition by the precursor alone, or a window's upper end, is therefore no sign that it's stable. In the other limit, if its carbon can also become graphite with no barrier, which may be too easy, the precursor alone still stops up to 650 °C in rev-vdW-DF2. Other residues, or fragments that don't reach bare C, can still shut the face, so that is no sign of stability either.", "rev-vdW-DF2": 0.0, "optB88-vdW": 0.0, "RPBE": 0.0}, {"member": "NiSi₂(111)", "note": "With shared crowding, 0 K. At 375 °C rev-vdW-DF2 favours solid C after Ni(CH2CHCH2)Cp, by 1.13 eV an atom. The model keeps such atoms on top, for another dose to remove, so a real film may be less pure, or that solid. Any metal from the precursor by itself grows at this compound face's rates, though it would soon cover the face, so such growth may be false. The precursor's carbon has no sink in the model's main runs, so any that stays shuts the face, and limits the growth by assumption. A lack of deposition by the precursor alone, or a window's upper end, is therefore no sign that it's stable. In the other limit, if its carbon can also become graphite with no barrier, which may be too easy, the precursor alone first goes on depositing at 550 °C in rev-vdW-DF2. Only bare C atoms and chains become graphite, so any other fragments can jam the face, and delay that by over 100 K. In rev-vdW-DF2 at 325 °C a dose converts or removes nearly all of the main solid in the one layer within reach, so with a deeper reach it might go on. Near or below the simulated amounts of Cl*, DFT's layers rebuild the face or react, so their saturation is unsure, and a real face may go on reacting.", "rev-vdW-DF2": 100.0, "optB88-vdW": 75.0, "RPBE": 0.0}, {"member": "δ-Ni₂Si(100)", "note": "Any metal from the precursor by itself grows at this compound face's rates, though it would soon cover the face, so such growth may be false. As the precursor lands, a ligand already lets go of much of its hold on the metal, so its binding includes that, and its first barriers aren't those of the whole molecule. Whether a search finds such a form is partly chance, and can make similar precursors' binding differ by over 2 eV. The precursor's carbon has no sink in the model's main runs, so any that stays shuts the face, and limits the growth by assumption. A lack of deposition by the precursor alone, or a window's upper end, is therefore no sign that it's stable. In the other limit, if its carbon can also become graphite with no barrier, which may be too easy, the precursor alone first goes on depositing at 475 °C in rev-vdW-DF2. Only bare C atoms and chains become graphite, so any other fragments can jam the face, and delay that by over 100 K. Near or below the simulated amounts of Si* and SiCl*, DFT's layers rebuild the face or react, so their saturation is unsure, and a real face may go on reacting.", "rev-vdW-DF2": 0.0, "optB88-vdW": 0.0, "RPBE": 0.0}]}]}